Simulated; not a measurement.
{"property": "cleavage with guests", "host": "Ge", "host_structure": "diamond-cubic", "plane": "(1 1 1)", "guest": "Sb on Ge sites", "coverage": "1.79 per nm², which is 1 in 4 of the plane's own cells", "series": ["The cleavage of diamond-cubic Ge on (1 1 1), with guests on Ge sites, 1 in 4 cells", "The cleavage of diamond-cubic Ge on (1 1 1), with Sb on Ge sites"], "definition": "The guests lie in an ordered sheet at the cut. The work of separation is the energy to part the crystal at a cut, per unit area, and so is the sum of the two new faces' energies. The rigid one moves the two sides apart with no atom relaxed, and the traction is its slope with the opening. The relaxed work's change for each guest is the guest's energy on the new face less that in the crystal, which is the segregation energy in Rice and Wang's theory of embrittlement. A negative one weakens the crystal. The number of guests is fixed, as in a fast fracture, and every cell is neutral. The relaxed work takes them from their lowest form in the crystal to their lowest on a face, and the rigid one parts the crystal as it has relaxed around them. The rigid values are those of one cut. The cut one layer further along, or one that leaves the guests on the other half, can be weaker. Other defects of the same atoms in the crystal, such as an interstitial guest beside a vacancy, weren't searched, and may be lower. The z axis is the plane's normal, so a slab's upper face is (1 1 1).", "method": "r²SCAN in VASP 6.6.1 (a patched build), on 40 sites that are 16.4 Å thick, in a cell of 8.03 × 8.03 Å at 60°, with about 12.5 Å of vacuum once they're apart. The learned potential PET-MAD ranked the plane's cuts, of which r²SCAN's lowest was taken, and searched the clean faces for a reconstruction in this cell. It then relaxed the guest from the faces' outermost Ge sites, and from each sort of Ge site in the crystal, in 95 relaxations. r²SCAN relaxed the lowest forms, and every value and structure here is DFT's. In the crystal the plane's lattice and the cell's lean were held, and its height relaxed on the coarser mesh, so the traction at no opening isn't quite zero. Moments were tried with the guest in the crystal and on a face. Proposed forms in which a layer peels off, or a whole dense plane of a clean face slides onto other sites, were left out, since in a metastable crystal they begin another phase. The slab's middle, with 8 of its atoms, was held as in the crystal. The rest was relaxed on 9 k-points, and the energy is on 16 k-points, with Gaussian smearing of 0.1 eV and, where its faces differ, a dipole correction. A relaxation had that only if the slab has a gap and its two vacuum levels differ by over 1 eV. The closed cell has the same points in the plane, and its cut was opened by lengthening its third vector, with fewer points along that as it opens. All values are from plane waves to 600 eV and the PAW datasets Ge_d_GW and Sb_d_GW. Stresses were corrected for the basis's Pulay stress. Moments, parallel on each face, were tried on the atoms that lose bonds, in the rigid cut and in any low slab with a gap under 0.6 eV. A magnetic state is given if it's over 4 meV lower, so where moments are just setting in, a traction can be too high by a few per cent of the peak. PBEsol and r²SCAN+rVV10 repeated the key energies, and the traction at r²SCAN's peak, as single points on its structures, strained to their own lattices, but for r²SCAN+rVV10, which is on r²SCAN's. HSE06 repeated the relaxed work on the unstrained structures and 4 k-points, with r²SCAN's change to the finer mesh added. The other functionals had the starting moments of r²SCAN's magnetic states, and tried no others. Bader's charges are from critic2. In Si's buckled faces they make the raised atoms positive, though those are usually held to take the electrons, so they aren't a measure of how the dangling bonds are filled. Neighbours are listed out to 3.00 Å, or to 1.22 times the nearest one's distance if that is more, and gaps are those on the k-mesh. There is no spin–orbit coupling, zero-point motion or temperature.", "known_errors": "Values of this sort haven't been checked against measurements. In a few tests, a finer k-mesh, a thicker slab or single points in a second code, our DFT code, moved a guest's change in the relaxed work by about 0.01 eV, or under 1% of its cell's work. A harder search of 9 random cases moved none by over 0.01 eV. Those forms are included, but a face, or a guest on a site, may have a lower one too. The changes in the rigid work and the traction depend far more on the guest's form, and on how it lies to the cut: with N in AlN, two equally low forms give the first as 0.0 and −1.0 eV. ", "doubts": ["Some of these results are doubtful; see the notes after them."], "agreement_on_that_change": "The methods agree on the sign. They span 0.46 eV, or 29% of their mean size.", "change_in_the_rigid_work_eV_per_guest": {"r2SCAN": -1.5, "PBEsol": -1.33, "r2SCAN+rVV10": -1.49}, "change_in_the_peak_traction_percent": {"r2SCAN": -17.4, "PBEsol": -14.0, "r2SCAN+rVV10": -16.2}, "agreement_on_the_traction's_change": "The methods agree on the sign. They span 3.4 percentage points, or 21% of their mean size.", "relaxed_work_of_separation_J_per_m2": {"with_guests": {"r2SCAN": 1.828, "PBEsol": 1.757, "r2SCAN+rVV10": 2.09, "HSE06": null}, "clean": {"r2SCAN": 2.33, "PBEsol": 2.13, "r2SCAN+rVV10": 2.59, "HSE06": 2.38}}, "peak_traction_GPa": {"with_guests": {"r2SCAN": 13.9, "PBEsol": 13.7, "r2SCAN+rVV10": 14.6}, "clean": {"r2SCAN": 16.8, "PBEsol": 15.9, "r2SCAN+rVV10": 17.4}}, "cut": {"bonds_broken_in_the_cell": "4 Ge–Ge of 2.46 Å", "outermost_atoms": "4 Ge on both faces", "gap_between_its_atomic_planes_ang": 2.46}, "perfect_crystal_r2SCAN": {"space_group": "Fd-3m (227)", "conventional_cell_to_which_the_indices_refer": {"a_ang": 5.681}, "gap_eV": 0.31, "atoms": [{"element": "Ge", "neighbours_ang": "4 Ge at 2.460", "bader_charge_e": 0.0}]}, "guest_in_the_crystal_r2SCAN": {"distance_from_the_cut's_middle_ang": 1.24, "neighbours_ang": "3 Ge at 2.626, 1 Ge at 2.657", "bader_charge_e": -0.02, "expansion_along_the_normal_on_the_coarser_mesh_ang": 0.14, "that_on_the_finer_mesh_estimated_from_its_remaining_stress_ang": 0.17, "gap_eV": 0.0, "starts_on_the_coarser_mesh": [{"start": "one of the search's", "ended": "as the one given"}, {"start": "a shake of the best", "energy_eV": 0.0}], "structure": {"cell_ang": [[8.034, 0.0, 0.0], [4.017, 6.958, 0.0], [-4.017, 2.319, 16.543]], "atoms_ang": ["Ge 2.017 1.164 1.255", "Ge 4.017 2.319 2.089", "Ge 4.017 2.319 4.556", "Ge 6.022 3.477 5.379", "Ge 6.022 3.477 7.847", "Ge 8.034 4.638 8.647", "Ge 8.034 4.638 11.110", "Ge 10.036 5.795 11.938", "Ge 9.923 5.729 14.401", "Ge 4.017 4.629 1.255", "Ge 5.994 5.816 2.112", "Ge 6.019 5.802 4.580", "Ge 8.034 6.961 5.379", "Ge 8.034 6.962 7.847", "Ge 10.040 8.119 8.675", "Ge 10.036 8.121 11.145", "Ge 12.051 9.284 11.938", "Ge 12.051 9.415 14.401", "Ge 14.079 10.425 15.327", "Ge 6.017 1.164 1.255", "Ge 8.034 2.283 2.112", "Ge 8.034 2.311 4.580", "Ge 10.046 3.477 5.379", "Ge 10.046 3.477 7.847", "Ge 12.051 4.636 8.675", "Ge 12.051 4.630 11.145", "Ge 14.066 5.795 11.938", "Ge 14.180 5.729 14.401", "Ge 16.068 6.981 15.327", "Ge 8.034 4.638 1.439", "Ge 10.074 5.816 2.112", "Ge 10.050 5.802 4.580", "Ge 12.051 6.958 5.412", "Ge 12.051 6.958 7.874", "Ge 14.062 8.119 8.675", "Ge 14.067 8.121 11.145", "Ge 16.068 9.277 11.977", "Ge 16.068 9.277 14.442", "Ge 18.057 10.425 15.327", "Sb 12.051 6.958 15.325"]}}, "guest_on_a_face_r2SCAN": {"face": "upper", "height_over_the_host's_outermost_atom_ang": -0.05, "neighbours_ang": "2 Ge at 2.649, 1 Ge at 2.662", "bader_charge_e": 0.06, "moment_muB": 0.0, "slab_gap_eV": 0.08, "work_function_eV": 4.79, "moment_muB_per_cell": 0.99, "starts_on_the_coarser_mesh": [{"start": "one of the search's", "energy_eV": 0.13, "face": "upper", "height_over_the_host's_outermost_atom_ang": -0.06, "neighbours_ang": "3 Ge at 2.653"}, {"start": "one of the search's", "energy_eV": 0.65, "face": "upper", "height_over_the_host's_outermost_atom_ang": -1.22, "neighbours_ang": "1 Ge at 2.615, 3 Ge at 2.673"}, {"start": "a trial of moments", "ended": "as the one given"}, {"start": "a shake of the best", "energy_eV": 0.0}], "structure": {"cell_ang": [[8.034, 0.0, 0.0], [4.017, 6.958, 0.0], [0.0, 0.0, 26.4]], "atoms_ang": ["Ge 2.569 1.462 5.810", "Ge 4.413 2.527 7.177", "Ge 4.020 2.307 9.580", "Ge 6.025 3.465 10.371", "Ge 6.026 3.479 12.810", "Ge 8.034 4.638 13.630", "Ge 8.031 4.655 16.092", "Ge 10.046 5.815 16.885", "Ge 10.077 5.838 19.371", "Ge 4.633 4.973 6.967", "Ge 6.710 6.170 6.844", "Ge 5.953 5.741 9.409", "Ge 7.994 6.923 10.322", "Ge 8.034 6.958 12.810", "Ge 10.043 8.117 13.630", "Ge 10.043 8.137 16.085", "Ge 12.044 9.296 16.922", "Ge 11.933 9.393 19.377", "Ge 14.018 10.455 20.081", "Ge 6.638 1.492 6.959", "Ge 8.716 2.688 6.849", "Ge 7.962 2.263 9.415", "Ge 10.005 3.443 10.321", "Ge 10.043 3.479 12.810", "Ge 12.051 4.638 13.630", "Ge 12.050 4.624 16.098", "Ge 14.052 5.813 16.904", "Ge 14.034 5.719 19.384", "Ge 16.038 7.059 19.658", "Ge 8.596 4.937 5.815", "Ge 10.439 6.005 7.179", "Ge 10.042 5.785 9.581", "Ge 12.049 6.940 10.370", "Ge 12.051 6.958 12.810", "Ge 14.060 8.117 13.630", "Ge 14.046 8.134 16.098", "Ge 16.059 9.253 16.954", "Ge 16.190 9.472 19.471", "Ge 18.145 10.515 20.662", "Sb 12.079 7.048 20.607"]}}, "clean_slab_r2SCAN": {"slab_gap_eV": 0.09, "work_function_eV": 4.82, "largest_move_from_the_crystal's_sites_ang": 0.6}, "rigid_opening_with_guests_r2SCAN": {"columns": ["opening_ang", "energy_J_per_m2", "traction_GPa", "gap_eV", "largest_moment_muB"], "rows": ["0 | 0.0 | -0.16 | 0.0 | –", "0.25 | 0.165 | 11.2 | 0.0 | –", "0.45 | 0.418 | 13.6 | 0.0 | –", "0.54 | 0.542 | 13.9 | 0.0 | –", "0.65 | 0.694 | 13.7 | 0.0 | –", "0.9 | 1.026 | 12.9 | 0.0 | –", "1.4 | 1.558 | 8.46 | 0.0 | 0.14", "2.2 | 1.91 | 1.74 | 0.0 | 0.27", "apart | 2.013 | – | 0.0 | 0.29"]}, "rigid_opening_clean_r2SCAN": {"columns": ["opening_ang", "energy_J_per_m2", "traction_GPa", "gap_eV", "largest_moment_muB"], "rows": ["0 | 0.0 | 0.09 | 0.31 | –", "0.25 | 0.195 | 13.2 | 0.12 | –", "0.45 | 0.499 | 15.9 | 0.02 | –", "0.65 | 0.837 | 16.8 | 0.11 | –", "0.9 | 1.245 | 15.5 | 0.0 | –", "1.4 | 1.896 | 10.2 | 0.0 | –", "2.2 | 2.32 | 2.24 | 0.0 | 0.25", "apart | 2.442 | – | 0.0 | 0.27"]}, "notes_on_the_results": {"doubts": ["HSE06 gave no result with the guests. One of its runs didn't converge, or ran out of time, from either of two starts."]}, "run_times": ["r²SCAN relaxation of the crystal, in VASP (2 atoms): 154 s on 16 vCPUs (AMD EPYC).", "a search of cuts and their faces on the learned potential PET-MAD (10 atoms): 93 s on 16 vCPUs (AMD EPYC).", "r²SCAN relaxation of a slab, in VASP, 2 runs (10 atoms): 245 to 486 s each on 16 vCPUs (AMD EPYC).", "r²SCAN relaxation of a slab, from a shake, in VASP (10 atoms): 1,129 s on 16 vCPUs (Intel Xeon).", "a search of faces in a wider cell on the learned potential PET-MAD (40 atoms): 410 s on 16 vCPUs (AMD EPYC).", "r²SCAN relaxation of a slab, in VASP, 7 runs (40 atoms): 2,199 to 19,559 s each on 32 vCPUs (AMD EPYC, Intel Xeon).", "r²SCAN trial of moments, in VASP, 6 runs (40 atoms): 692 to 5,896 s each on 32 vCPUs (AMD EPYC, Intel Xeon).", "r²SCAN relaxation of a slab, from a shake, in VASP, 2 runs (40 atoms): 3,156 to 6,027 s each on 32 vCPUs (Intel Xeon).", "a search of a guest's sites on the learned potential PET-MAD (40 atoms): 223 s on 16 vCPUs (Intel Xeon).", "r²SCAN single point of the closed cell, in VASP, 5 runs (40 atoms): 205 to 1,326 s each on 32 vCPUs (AMD EPYC, Intel Xeon).", "r²SCAN single point of a slab, in VASP, 6 runs (40 atoms): 787 to 4,750 s each on 32 vCPUs (AMD EPYC, Intel Xeon).", "r²SCAN single point of a partly opened cut, in VASP, 13 runs (40 atoms): 1,493 to 6,449 s each on 32 vCPUs (AMD EPYC).", "PBEsol relaxation of the crystal, in VASP (2 atoms): 26 s on 16 vCPUs (AMD EPYC).", "PBEsol single point of the closed cell, in VASP, 2 runs (40 atoms): 326 to 2,383 s each on 32 vCPUs (AMD EPYC, Intel Xeon).", "PBEsol single point of a slab, in VASP, 6 runs (40 atoms): 789 to 4,754 s each on 32 vCPUs (AMD EPYC, Intel Xeon).", "PBEsol single point of a partly opened cut, in VASP, 2 runs (40 atoms): 2,626 to 3,121 s each on 32 vCPUs (AMD EPYC).", "r²SCAN+rVV10 single point of the closed cell, in VASP, 2 runs (40 atoms): 1,002 to 1,462 s each on 32 vCPUs (AMD EPYC, Intel Xeon).", "r²SCAN+rVV10 single point of a slab, in VASP, 4 runs (40 atoms): 1,341 to 7,038 s each on 32 vCPUs (AMD EPYC, Intel Xeon).", "r²SCAN+rVV10 single point of a partly opened cut, in VASP, 2 runs (40 atoms): 1,250 to 3,848 s each on 32 vCPUs (AMD EPYC).", "HSE06 single point of the closed cell, in VASP, 2 runs (40 atoms): 3,678 to 6,187 s each on 32 vCPUs (AMD EPYC).", "HSE06 single point of a slab, in VASP (40 atoms): 9,787 s on 32 vCPUs (AMD EPYC).", "r²SCAN relaxation of the crystal with its guest, in VASP (40 atoms): 2,598 s on 32 vCPUs (AMD EPYC).", "r²SCAN relaxation of the crystal with its guest, from a shake, in VASP (40 atoms): 8,126 s on 32 vCPUs (AMD EPYC).", "a single point, in VASP, with no result as it passed its time limit, 2 runs: 36,004 s each on 32 vCPUs (AMD EPYC)."]}